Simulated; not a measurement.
{"subject": "Diffusion of Cu along the coincidence interface of Ir(111) with O-terminated α-quartz SiO2(0001)", "series": ["Solutes and the host's own atoms diffusing along the coincidence interface of Ir(111) with O-terminated α-quartz SiO2(0001), in which the moving element changes", "Diffusion of Cu along interfaces of Ir (fcc), in which the liner or cap changes"], "method": "Plane-wave PAW r²SCAN, at a cutoff of 570 eV, with no spin–orbit coupling, zero-point energy, tunnelling or entropy. The periodic cell has 146 sites and one defect, 9.8 Å from its images. Its size is fixed, as are the atoms at its second interface, 12.7 Å away through the Ir and 11.2 Å on the other side. The perfect crystal's cell has 108 sites, and meshes that are about as dense. A learned potential proposed the defect's forms and the hops between them, some of several atoms at once, from 4.5 Å into the Ir, where heights are negative, to 1.0 Å beyond the interface. The guest wasn't tried on the sites of the SiO2 or inside that, where it may lie lower. An optimiser of ours then relaxed on r²SCAN's forces the forms that might be lowest, and the forms and saddles of the lowest routes, aiming at 0.03 eV/Å, on 6 k-points and with a Gaussian smearing of 0.25 eV. Those runs had no spin. It passed by those of the host's hops that the potential, corrected by the case's DFT results, put about 0.3 eV or more under their route's top. For some lesser hop it found only a path that stays under the route's top, and no saddle. Hops in which atoms pass from site to site in a ring round the cell were left out. Each relaxed hop was traced from end to end, in steps that move no atom by more than about 1 Å, so a short one may have no points but its ends and its top. No frequencies were calculated. Each energy is a single point on 31 k-points, with a search for lower electronic states, extrapolated from a smearing of 0.15 eV. There the program solves a few k-points and interpolates to the rest, and the search's trials take a coarser mesh. The other methods are such single points on r²SCAN's deciding structures, on 31 k-points, scaled to their own volume of Ir: PBEsol (510 eV, lengths × 0.9959) and RPBE (510 eV, lengths × 1.011). Lengths, charges and moments are r²SCAN's. A route is a chain of hops that carries Cu on without end, at least partly along the named direction, and its migration barrier is its highest point over that defect's lowest form. A guest and its vacancy or extra atom travel together, within about half the cell's width, so routes on which they part are left out. Each activation energy counts from the lowest state in its own cell, so where the interface binds the mover it can have a higher one than the crystal and still carry more. An activation energy adds the cost of forming that defect from the lowest state of Cu in the same cell, with the host's atoms taken from or given to the perfect crystal.", "known_errors": "In random cases without a gap, a second search, twice as hard and on another potential, changed the easiest direction's value by 0.03 eV on average (2% of the mean value), and by over 0.1 eV in 4 of 32, and the other direction's by 0.02 eV on average (1% of the mean value), and by over 0.1 eV in 3 of 32. In tests, mostly of metals' grain boundaries, a new search in a cell of about twice the area changed the easiest direction's value by 0.15 eV on average (8% of the mean value), and by over 0.1 eV in 7 of 12, and the other direction's by 0.13 eV on average (6% of the mean value), and by over 0.1 eV in 3 of 11. One ordered boundary or interface at 0 K isn't a real one, which is more disordered and has many routes.", "lab_check": "This sort missed its lab check, of activation energies along wires' interfaces. Differences between liners or caps were off by 0.39 eV, or 128% of their measured size. Real liners and caps are often amorphous, and ours are crystals.", "clean_interface": {"method": "r²SCAN", "surface_cells_of_wire_and_partner": [13, 4], "angle_between_their_shortest_lattice_vectors_deg": 13.9, "wire_strain_percent": 0, "partner_principal_strains_percent": [-0.4, -0.4], "wire_thickness_A": 12.7, "partner_thickness_A": 11.1, "wire_atoms_in_a_full_layer": 13, "wire_atoms_added_at_the_interface": 0, "wires_outer_layers": [{"atoms": 13, "spacing_from_the_partners_first_layer_A": 1.86}], "pairs_across_the_interface": {"Ir-O": {"shortest_A": 1.94, "within_2.48_A": {"pairs_per_nm2": 14.4, "mean_A": 2.1}}, "Ir-Si": {"shortest_A": 3.01, "within_3.02_A": {"pairs_per_nm2": 1.2, "mean_A": 3.01}}}, "work_of_parting_one_layer_within_the_wire_J_m2": 5.17, "partner": "Every layer of it has distorted, by 0.25 to 0.74 Å.", "found_by": "learned potentials' searches over translations and the number of the wire's atoms, with the lowest forms relaxed in r²SCAN. The orientation and termination were chosen, and the interface was kept sharp."}, "in_the_perfect_crystal": [{"defect": "Cu on a site", "searched": {"PET-MAD": {"starts": 5, "forms": 1}, "r²SCAN": {"forms": 1}}, "forms": [{"form": "A", "Cu": {"neighbours_A": {"Ir": [2.71, 2.71, 2.71, 2.71, 2.71, 2.71, 2.72, 2.72, 2.72, 2.72, 2.72, 2.72]}, "next_atom_beyond_those_A": 3.83, "Voronoi_volume_A3": 14.2, "from_the_nearest_Ir_site_A": 0.0, "Bader_charge_e": 0.39}, "over_the_lowest_form_eV": {"r²SCAN": 0.0}}], "lowest_form_over_the_lowest_state_of_Cu_here_eV": {"r²SCAN": 0.0, "PBEsol": 0.0, "RPBE": 0.0}}, {"defect": "Cu in place of Ir, with one Ir vacancy", "searched": {"PET-MAD": {"starts": 20, "forms": 4, "paths": 6}, "r²SCAN": {"forms": 3, "paths": 2}}, "forms": [{"form": "A", "Cu": {"neighbours_A": {"Ir": [2.71, 2.71, 2.71, 2.71, 2.71, 2.72, 2.72, 2.72, 2.72, 2.72, 2.73, 2.73]}, "next_atom_beyond_those_A": 3.83, "Voronoi_volume_A3": 14.2, "from_the_nearest_Ir_site_A": 0.01, "Bader_charge_e": 0.39}, "emptiest_Ir_site_before_it_was_emptied": {"neighbours_A": {"Ir": [2.72, 2.72, 2.72, 2.72, 2.72, 2.72, 2.72, 2.72, 2.72, 2.72, 2.72, 2.72]}, "next_atom_beyond_those_A": 3.84, "Voronoi_volume_A3": 14.2}, "nearest_atom_to_that_site_now_A": 2.67, "Cu_to_that_A": 4.7, "over_the_lowest_form_eV": {"r²SCAN": 0.0}}, {"form": "B", "Cu": {"neighbours_A": {"Ir": [2.67, 2.67, 2.67, 2.67, 2.69, 2.69, 2.75, 2.75, 2.75, 2.75, 2.8]}, "next_atom_beyond_those_A": 3.74, "Voronoi_volume_A3": 15.4, "from_the_nearest_Ir_site_A": 0.09, "Bader_charge_e": 0.38}, "emptiest_Ir_site_before_it_was_emptied": {"neighbours_A": {"Ir": [2.72, 2.72, 2.72, 2.72, 2.72, 2.72, 2.72, 2.72, 2.72, 2.72, 2.72, 2.72]}, "next_atom_beyond_those_A": 3.84, "Voronoi_volume_A3": 14.2}, "nearest_atom_to_that_site_now_A": 2.63, "Cu_to_that_A": 2.63, "over_the_lowest_form_eV": {"r²SCAN": 0.06}}], "lowest_form_over_the_lowest_state_of_Cu_here_eV": {"r²SCAN": 1.66, "PBEsol": 1.9, "RPBE": 1.57}, "main_hops": [{"hop": 1, "between_forms": ["B", "B"], "atoms_that_move_A": [["Cu", 2.54]], "Cu_at_the_top": {"neighbours_A": {"Ir": [2.43, 2.43, 2.43, 2.43]}, "next_atom_beyond_those_A": 2.98, "Voronoi_volume_A3": 17.5, "Bader_charge_e": 0.39}, "top_over_its_two_ends_eV": {"r²SCAN": [0.8, 0.8]}, "top_over_the_lowest_form_eV": {"r²SCAN": 0.86}}, {"hop": 2, "between_forms": ["B", "B"], "atoms_that_move_A": [["Ir", 2.68]], "Ir_at_the_top": {"neighbours_A": {"Cu": [2.42], "Ir": [2.45, 2.5, 2.55, 2.78, 2.78, 3.09, 3.09]}, "next_atom_beyond_those_A": 3.49, "Voronoi_volume_A3": 17.7, "Bader_charge_e": 0.03}, "top_over_its_two_ends_eV": {"r²SCAN": [2.3, 2.3]}, "top_over_the_lowest_form_eV": {"r²SCAN": 2.36}}], "lowest_route_in_any_direction": {"hops_in_a_repeat": 4, "repeat_A": 2.72, "highest_hop": 2, "migration_barrier_eV": {"r²SCAN": 2.36, "PBEsol": 2.46, "RPBE": 2.24}}}, {"defect": "Cu as an interstitial, or on a site beside an interstitial Ir atom", "not_calculated": "The learned potential put this defect's forms, and any routes that it found, over 1 eV above another's."}], "at_the_interface": [{"defect": "Cu on a site", "searched": {"PET-MAD": {"starts": 42, "forms": 27}, "r²SCAN": {"forms": 6}}, "forms": [{"form": "A", "Cu": {"height_A": -0.93, "neighbours_A": {"Ir": [2.66, 2.67, 2.69, 2.7, 2.7, 2.71, 2.72, 2.77, 2.77], "O": [3.0]}, "next_atom_beyond_those_A": 3.31, "Voronoi_volume_A3": 16.3, "from_the_nearest_Ir_site_A": 0.06, "Bader_charge_e": 0.39}, "over_the_lowest_form_eV": {"r²SCAN": 0.0}}, {"form": "B", "Cu": {"height_A": -0.92, "neighbours_A": {"Ir": [2.64, 2.68, 2.69, 2.69, 2.69, 2.71, 2.73, 2.74, 2.78], "O": [3.03, 3.29]}, "next_atom_beyond_those_A": 3.33, "Voronoi_volume_A3": 16.3, "from_the_nearest_Ir_site_A": 0.05, "Bader_charge_e": 0.39}, "over_the_lowest_form_eV": {"r²SCAN": 0.09}}], "lowest_form_over_the_lowest_state_of_Cu_here_eV": {"r²SCAN": 0.06, "PBEsol": 0.0, "RPBE": 0.13}}, {"defect": "Cu in place of Ir, with one Ir vacancy", "searched": {"PET-MAD": {"starts": 292, "forms": 275, "paths": 466}, "r²SCAN": {"forms": 43, "paths": 12, "further_tops_looked_at": 17}}, "forms": [{"form": "A", "Cu": {"height_A": -0.99, "neighbours_A": {"Ir": [2.62, 2.63, 2.65, 2.7, 2.73, 2.73, 2.74, 2.74], "O": [2.99]}, "next_atom_beyond_those_A": 3.3, "Voronoi_volume_A3": 17.6, "from_the_nearest_Ir_site_A": 0.09, "Bader_charge_e": 0.37}, "emptiest_Ir_site_before_it_was_emptied": {"height_A": -1.0, "neighbours_A": {"O": [2.06]}, "next_atom_beyond_those_A": 2.62, "Voronoi_volume_A3": 13.9}, "nearest_atom_to_that_site_now_A": 2.07, "Cu_to_that_A": 2.75, "over_the_lowest_form_eV": {"r²SCAN": 0.0}}, {"form": "B", "Cu": {"height_A": -0.98, "neighbours_A": {"Ir": [2.63, 2.64, 2.65, 2.66, 2.67, 2.72, 2.72, 2.78], "O": [2.87, 3.06, 3.09, 3.17]}, "next_atom_beyond_those_A": 3.42, "Voronoi_volume_A3": 16.6, "from_the_nearest_Ir_site_A": 0.17, "Bader_charge_e": 0.43}, "emptiest_Ir_site_before_it_was_emptied": {"height_A": -0.98, "neighbours_A": {"O": [2.3, 2.79], "Ir": [2.63, 2.64, 2.66, 2.68, 2.72, 2.72, 2.72, 2.74, 2.76]}, "next_atom_beyond_those_A": 3.38, "Voronoi_volume_A3": 14.3}, "nearest_atom_to_that_site_now_A": 2.48, "Cu_to_that_A": 2.65, "host_atoms_well_off_their_sites": 4, "over_the_lowest_form_eV": {"r²SCAN": 0.05}}, {"form": "C", "Cu": {"height_A": -0.95, "neighbours_A": {"O": [1.96]}, "next_atom_beyond_those_A": 2.6, "Voronoi_volume_A3": 14.4, "from_the_nearest_Ir_site_A": 0.08, "Bader_charge_e": 0.51}, "emptiest_Ir_site_before_it_was_emptied": {"height_A": -0.96, "neighbours_A": {"O": [2.18]}, "next_atom_beyond_those_A": 2.65, "Voronoi_volume_A3": 14.3}, "nearest_atom_to_that_site_now_A": 2.49, "Cu_to_that_A": 2.81, "over_the_lowest_form_eV": {"r²SCAN": 0.49}}, {"form": "D", "Cu": {"height_A": -0.89, "neighbours_A": {"O": [2.03]}, "next_atom_beyond_those_A": 2.67, "Voronoi_volume_A3": 14.7, "from_the_nearest_Ir_site_A": 0.09, "Bader_charge_e": 0.53}, "emptiest_Ir_site_before_it_was_emptied": {"height_A": -0.97, "neighbours_A": {"O": [2.09]}, "next_atom_beyond_those_A": 2.63, "Voronoi_volume_A3": 14.1}, "nearest_atom_to_that_site_now_A": 2.3, "Cu_to_that_A": 2.8, "over_the_lowest_form_eV": {"r²SCAN": 0.64}}, {"form": "E", "Cu": {"height_A": -0.9, "neighbours_A": {"O": [2.14]}, "next_atom_beyond_those_A": 2.62, "Voronoi_volume_A3": 15.2, "from_the_nearest_Ir_site_A": 0.12, "Bader_charge_e": 0.5}, "emptiest_Ir_site_before_it_was_emptied": {"height_A": -0.67, "neighbours_A": {"O": [2.12, 2.17]}, "next_atom_beyond_those_A": 2.66, "Voronoi_volume_A3": 13.6}, "nearest_atom_to_that_site_now_A": 2.08, "Cu_to_that_A": 2.73, "over_the_lowest_form_eV": {"r²SCAN": 1.06}}], "lowest_form_over_the_lowest_state_of_Cu_here_eV": {"r²SCAN": 0.28, "PBEsol": 0.26, "RPBE": 0.0}, "main_hops": [{"hop": 1, "between_forms": ["C", "D"], "atoms_that_move_A": [["Cu", 2.85]], "Cu_at_the_top": {"height_A": -0.87, "neighbours_A": {"O": [1.96, 2.16], "Ir": [2.4, 2.42, 2.48], "Si": [2.64]}, "next_atom_beyond_those_A": 2.94, "Voronoi_volume_A3": 16.1, "Bader_charge_e": 0.61}, "top_over_its_two_ends_eV": {"r²SCAN": [1.19, 1.04]}, "top_over_the_lowest_form_eV": {"r²SCAN": 1.68}}, {"hop": 2, "between_forms": ["one that isn't listed", "one that isn't listed"], "atoms_that_move_A": [["Ir", 2.67]], "Ir_at_the_top": {"height_A": -0.84, "neighbours_A": {"O": [2.05], "Ir": [2.44, 2.51], "Cu": [2.67]}, "next_atom_beyond_those_A": 2.96, "Voronoi_volume_A3": 19.0, "Bader_charge_e": 0.29}, "top_over_the_lowest_form_eV": {"r²SCAN": 2.31}}, {"hop": 3, "between_forms": ["C", "E"], "atoms_that_move_A": [["Ir", 2.47]], "Ir_at_the_top": {"height_A": -0.85, "neighbours_A": {"O": [1.9]}, "next_atom_beyond_those_A": 2.38, "Voronoi_volume_A3": 17.3, "Bader_charge_e": 0.4, "moment_muB": 0.45}, "top_over_its_two_ends_eV": {"r²SCAN": [1.85, 1.28]}, "top_over_the_lowest_form_eV": {"r²SCAN": 2.34}}], "lowest_route_along_[-101]": {"hops_in_a_repeat": 20, "repeat_A": {"[-101]": 6.8, "[1-21]": 7.06}, "highest_hop": 3, "migration_barrier_eV": {"r²SCAN": 2.34, "PBEsol": 2.56, "RPBE": 2.47}}, "lowest_route_along_[1-21]": {"hops_in_a_repeat": 20, "repeat_A": {"[-101]": 6.8, "[1-21]": 7.06}, "highest_hop": 3, "migration_barrier_eV": {"r²SCAN": 2.34, "PBEsol": 2.56, "RPBE": 2.47}}}, {"defect": "Cu as an interstitial, or on a site beside an interstitial Ir atom", "searched": {"PET-MAD": {"starts": 312, "forms": 114, "paths": 269}, "r²SCAN": {"forms": 5, "paths": 4, "further_tops_looked_at": 2}}, "forms": [{"form": "A", "Cu": {"height_A": 1.17, "neighbours_A": {"O": [1.87, 1.9, 2.08]}, "next_atom_beyond_those_A": 2.46, "Voronoi_volume_A3": 11.4, "from_the_nearest_Ir_site_A": 2.34, "Bader_charge_e": 0.9}, "over_the_lowest_form_eV": {"r²SCAN": 0.0}}, {"form": "B", "Cu": {"height_A": 1.3, "neighbours_A": {"O": [1.84, 1.85]}, "next_atom_beyond_those_A": 2.38, "Voronoi_volume_A3": 13.9, "from_the_nearest_Ir_site_A": 1.97, "Bader_charge_e": 0.82}, "host_atoms_well_off_their_sites": 1, "over_the_lowest_form_eV": {"r²SCAN": 0.63}}], "lowest_form_over_the_lowest_state_of_Cu_here_eV": {"r²SCAN": 0.0, "PBEsol": 0.27, "RPBE": 0.46}, "main_hops": [{"hop": 1, "between_forms": ["B", "A"], "atoms_that_move_A": [["Cu", 2.65], ["O", 0.89]], "Cu_at_the_top": {"height_A": 1.11, "neighbours_A": {"O": [1.9, 2.03]}, "next_atom_beyond_those_A": 2.38, "Voronoi_volume_A3": 13.1, "Bader_charge_e": 0.78}, "top": "A saddle that converged only to 0.05 eV/Å.", "top_over_its_two_ends_eV": {"r²SCAN": [0.31, 0.94]}, "top_over_the_lowest_form_eV": {"r²SCAN": 0.94}}, {"hop": 2, "between_forms": ["one that isn't listed", "one that isn't listed"], "atoms_that_move_A": [["Cu", 1.78], ["O", 1.14]], "Cu_at_the_top": {"height_A": 0.99, "neighbours_A": {"O": [1.91, 1.96]}, "next_atom_beyond_those_A": 2.36, "Voronoi_volume_A3": 13.0, "Bader_charge_e": 0.72}, "top_over_the_lowest_form_eV": {"r²SCAN": 0.95}}], "lowest_route_along_[-101]": {"hops_in_a_repeat": 5, "repeat_A": {"[-101]": 9.52, "[1-21]": 2.35}, "highest_hop": 2, "migration_barrier_eV": {"r²SCAN": 0.95, "PBEsol": 0.79, "RPBE": 0.9}}, "lowest_route_along_[1-21]": {"hops_in_a_repeat": 5, "repeat_A": {"[-101]": 9.52, "[1-21]": 2.35}, "highest_hop": 2, "migration_barrier_eV": {"r²SCAN": 0.95, "PBEsol": 0.79, "RPBE": 0.9}}}], "result": {"in the perfect crystal": {"carried_in_r²SCAN_by": "Cu in place of Ir, with one Ir vacancy", "activation_energy_eV": {"r²SCAN": 4.02, "PBEsol": 4.36, "RPBE": 3.81}}, "along [-101]": {"carried_in_r²SCAN_by": "Cu as an interstitial, or on a site beside an interstitial Ir atom", "activation_energy_eV": {"r²SCAN": 0.95, "PBEsol": 1.05, "RPBE": 1.36}}, "along [1-21]": {"carried_in_r²SCAN_by": "Cu as an interstitial, or on a site beside an interstitial Ir atom", "activation_energy_eV": {"r²SCAN": 0.95, "PBEsol": 1.05, "RPBE": 1.36}}, "segregation_energy_eV_negative_if_bound": {"r²SCAN": -1.0, "PBEsol": -0.99, "RPBE": -1.09}, "easiest_top_over_the_lowest_state_in_the_perfect_crystal_eV": {"r²SCAN": -0.05, "PBEsol": 0.07, "RPBE": 0.27}, "easiest_direction_less_the_perfect_crystal_eV": {"r²SCAN": -3.07, "PBEsol": -3.31, "RPBE": -2.45}, "agreement": "The methods agree on the sign. In r²SCAN, PBEsol and RPBE the activation energy is lower along the interface. They span 0.86 eV, or 26% of the largest.", "with_the_segregation_energy_counted": {"about": "That difference plus the segregation energy is the change in the activation energy of the flux of Cu, while it's dilute and in equilibrium with the perfect crystal. A strongly bound one soon fills its sites, and then gains less.", "easiest_direction_less_the_perfect_crystal_eV": {"r²SCAN": -4.07, "PBEsol": -4.29, "RPBE": -3.54}, "agreement": "The methods agree on the sign. In r²SCAN, PBEsol and RPBE that flux has a lower activation energy along the interface. They span 0.75 eV, or 17% of the largest."}, "log10_rates": {"about": "The common logarithm of (kT/h) exp(−E/kT), per second, with that activation energy as E. The prefactor is assumed, and entropies and correlation are left out, so it may be off by a few powers of ten.", "at_100_C": {"easiest direction": {"r²SCAN": 0.1, "PBEsol": -1.3, "RPBE": -5.5, "spread": 5.6}, "perfect crystal": {"r²SCAN": -41.4, "PBEsol": -46.0, "RPBE": -38.6, "spread": 7.4}}, "at_400_C": {"easiest direction": {"r²SCAN": 6.0, "PBEsol": 5.3, "RPBE": 3.0, "spread": 3.0}, "perfect crystal": {"r²SCAN": -17.0, "PBEsol": -19.5, "RPBE": -15.4, "spread": 4.1}}}}, "structures": {"of": "Cu as an interstitial, or on a site beside an interstitial Ir atom, at the interface, relaxed in r²SCAN", "cell_A": [[9.5154, 2.3545, 0.0], [-6.7967, 7.0634, 0.0], [0.8996, 0.0481, 23.8872]], "interface_at_z_A": 11.94, "symbols": "Si Si Si Si O O O O O O O O Ir Ir Ir Ir Ir Ir Ir Ir Ir Ir Ir Ir Ir O O O O O O O O Si Si Si Si O O O O O O O O Si Si Si Si O O O O O O O O Si Si Si Si O O O O O O O O Si Si Si Si O O O O O O O O Ir Ir Ir Ir Ir Ir Ir Ir Ir Ir Ir Ir Ir Ir Ir Ir Ir Ir Ir Ir Ir Ir Ir Ir Ir Ir Ir Ir Ir Ir Ir Ir Ir Ir Ir Ir Ir Ir Ir Ir Ir Ir Ir Ir Ir Ir Ir Ir Ir Ir Ir Ir Ir Ir Ir Ir Ir Ir Ir Ir Ir Ir Ir Ir Ir Cu", "lowest_form_A": [[6.92, 3.02, 21.11], [3.66, 5.94, 20.97], [1.98, 1.24, 21.06], [-1.11, 5.53, 21.12], [6.95, 1.86, 22.28], [3.87, 4.54, 21.79], [-5.1, 6.9, 21.82], [-1.07, 4.18, 21.99], [-1.36, 6.79, 22.16], [1.69, 2.42, 22.22], [2.85, 6.95, 21.95], [6.92, 4.42, 21.89], [-5.23, 6.78, 23.82], [-0.68, 2.0, 0.01], [-2.09, 4.31, 0.05], [-2.53, 6.75, 23.87], [1.99, 2.03, 0.01], [0.62, 4.4, 0.06], [-0.79, 6.67, 0.04], [4.71, 2.02, 0.02], [4.2, 4.46, 23.78], [2.86, 6.81, 23.87], [7.37, 2.01, 0.01], [6.94, 4.45, 23.86], [4.71, 6.74, 0.04], [-2.14, 7.55, 13.05], [2.02, 5.18, 12.94], [0.36, 0.13, 12.6], [6.6, 5.39, 13.18], [0.7, 7.51, 13.02], [3.71, 2.97, 13.08], [5.33, 7.73, 12.85], [-0.04, 2.73, 12.96], [1.12, 6.18, 13.84], [4.5, 1.8, 13.94], [5.86, 6.67, 13.93], [0.1, 1.33, 13.73], [5.86, 2.69, 14.34], [2.04, 6.59, 15.11], [1.46, 1.45, 14.54], [-2.71, 5.08, 14.98], [-0.16, 5.36, 14.4], [3.88, 1.48, 15.39], [4.61, 5.98, 14.73], [8.42, 3.2, 14.7], [7.02, 2.96, 15.47], [3.38, 6.0, 15.79], [2.35, 1.23, 15.85], [-1.23, 5.2, 15.58], [6.97, 1.69, 16.45], [3.15, 4.5, 16.32], [-4.67, 6.79, 16.35], [-1.02, 3.84, 16.44], [-1.16, 6.46, 16.56], [1.92, 2.27, 16.99], [3.68, 6.95, 17.05], [6.69, 4.28, 16.34], [-0.5, 7.65, 17.42], [2.49, 3.67, 17.55], [4.06, 8.42, 17.56], [7.49, 5.3, 17.33], [-1.69, 8.24, 18.33], [1.26, 4.5, 18.2], [2.78, 9.27, 18.01], [6.4, 6.15, 18.16], [0.72, 7.08, 18.31], [3.62, 3.33, 18.65], [-4.46, 5.97, 18.81], [-1.12, 2.15, 18.38], [1.26, 5.82, 19.15], [4.43, 2.17, 19.42], [-3.53, 4.78, 19.38], [9.18, 3.32, 19.11], [5.62, 2.89, 20.2], [2.8, 5.97, 19.61], [0.98, 1.55, 19.84], [-2.21, 5.48, 19.96], [0.34, 5.68, 20.45], [3.47, 1.39, 20.46], [5.17, 6.4, 20.55], [8.22, 2.68, 20.22], [-4.83, 5.97, 2.14], [0.61, 1.24, 2.19], [-0.75, 3.59, 2.2], [-2.12, 5.93, 2.2], [3.32, 1.26, 2.13], [1.99, 3.61, 2.18], [0.61, 5.97, 2.13], [-0.76, 8.31, 2.22], [4.67, 3.62, 2.11], [3.31, 5.96, 2.15], [1.97, 8.32, 2.11], [7.41, 3.61, 2.12], [6.02, 5.94, 2.17], [-3.5, 5.18, 4.38], [-4.86, 7.52, 4.37], [0.59, 2.81, 4.4], [-0.78, 5.16, 4.38], [-2.13, 7.52, 4.4], [3.3, 2.81, 4.36], [1.94, 5.17, 4.38], [0.58, 7.52, 4.37], [6.02, 2.81, 4.38], [4.65, 5.16, 4.38], [3.3, 7.52, 4.39], [8.74, 2.82, 4.36], [-2.14, 2.81, 4.36], [-2.16, 4.38, 6.6], [-3.51, 6.74, 6.62], [1.93, 2.03, 6.62], [0.56, 4.39, 6.61], [-0.8, 6.75, 6.6], [4.64, 2.04, 6.6], [3.28, 4.39, 6.6], [1.91, 6.74, 6.6], [7.35, 2.04, 6.61], [5.99, 4.39, 6.58], [4.64, 6.74, 6.6], [-6.24, 6.74, 6.58], [-0.8, 2.04, 6.62], [-0.83, 3.6, 8.83], [-2.18, 5.97, 8.83], [3.25, 1.24, 8.88], [1.89, 3.6, 8.88], [0.54, 5.96, 8.82], [-0.83, 8.3, 8.85], [4.61, 3.59, 8.77], [3.23, 5.95, 8.81], [1.88, 8.31, 8.79], [7.35, 3.62, 8.82], [5.98, 5.98, 8.8], [-4.9, 5.98, 8.77], [0.55, 1.27, 8.79], [0.46, 2.85, 11.02], [-0.86, 5.18, 10.95], [-2.17, 7.54, 11.05], [3.27, 2.82, 11.03], [1.9, 5.17, 10.99], [0.54, 7.53, 11.04], [5.99, 2.85, 10.93], [4.59, 5.18, 10.9], [3.25, 7.51, 10.9], [8.67, 2.82, 10.94], [-2.24, 2.88, 11.04], [-3.59, 5.22, 10.96], [1.83, 0.5, 10.97], [5.15, 4.21, 13.11]], "top_of_the_easiest_route_A": [[6.92, 3.02, 21.11], [3.66, 5.94, 20.97], [1.98, 1.24, 21.06], [-1.11, 5.53, 21.12], [6.95, 1.86, 22.28], [3.87, 4.54, 21.79], [-5.1, 6.9, 21.82], [-1.07, 4.18, 21.99], [-1.36, 6.79, 22.16], [1.69, 2.42, 22.22], [2.85, 6.95, 21.95], [6.92, 4.42, 21.89], [-5.23, 6.78, 23.82], [-0.68, 2.0, 0.01], [-2.09, 4.31, 0.05], [-2.53, 6.75, 23.87], [1.99, 2.03, 0.01], [0.62, 4.4, 0.06], [-0.79, 6.67, 0.04], [4.71, 2.02, 0.02], [4.2, 4.46, 23.78], [2.86, 6.81, 23.87], [7.37, 2.01, 0.01], [6.94, 4.45, 23.86], [4.71, 6.74, 0.04], [-2.07, 7.59, 13.01], [1.89, 5.1, 13.02], [-0.17, 0.13, 12.82], [5.26, 5.23, 12.96], [0.66, 7.44, 13.01], [3.43, 2.83, 12.93], [4.85, 7.79, 12.69], [-1.51, 2.35, 13.23], [0.95, 6.1, 13.86], [4.34, 1.87, 13.85], [5.22, 6.62, 13.79], [-0.54, 1.24, 13.92], [5.62, 2.69, 14.42], [1.58, 6.45, 15.31], [0.87, 1.77, 14.53], [-2.94, 4.82, 14.56], [-0.45, 5.29, 14.33], [3.46, 1.42, 15.13], [4.15, 6.38, 14.92], [8.18, 2.91, 15.14], [6.66, 2.81, 15.65], [3.0, 6.08, 15.98], [1.94, 1.29, 15.65], [-1.61, 5.07, 15.48], [6.54, 1.49, 16.54], [2.99, 4.55, 16.47], [-5.07, 6.82, 16.13], [-1.35, 3.7, 16.29], [-1.59, 6.29, 16.51], [1.76, 2.24, 16.94], [3.31, 7.05, 17.22], [6.4, 4.11, 16.59], [-0.76, 7.35, 17.44], [2.42, 3.54, 17.61], [3.89, 8.51, 17.5], [7.28, 5.22, 17.38], [-1.79, 7.9, 18.54], [1.22, 4.24, 18.43], [2.67, 9.41, 18.03], [6.26, 6.2, 18.13], [0.55, 6.72, 18.13], [3.65, 3.12, 18.55], [-4.47, 6.06, 18.65], [-1.21, 2.27, 18.47], [1.22, 5.68, 19.17], [4.45, 2.05, 19.44], [-3.6, 4.88, 19.33], [9.15, 3.44, 19.14], [5.67, 2.83, 20.14], [2.76, 5.9, 19.62], [1.0, 1.6, 19.83], [-2.23, 5.47, 19.96], [0.34, 5.73, 20.5], [3.5, 1.39, 20.57], [5.11, 6.5, 20.52], [8.26, 2.74, 20.28], [-4.8, 5.97, 2.13], [0.65, 1.23, 2.19], [-0.71, 3.58, 2.19], [-2.08, 5.93, 2.21], [3.36, 1.25, 2.13], [2.03, 3.6, 2.18], [0.64, 5.97, 2.13], [-0.71, 8.3, 2.22], [4.71, 3.6, 2.12], [3.35, 5.95, 2.15], [2.01, 8.32, 2.11], [7.45, 3.61, 2.11], [6.07, 5.94, 2.17], [-3.42, 5.16, 4.38], [-4.78, 7.5, 4.37], [0.68, 2.8, 4.39], [-0.69, 5.15, 4.37], [-2.04, 7.51, 4.4], [3.39, 2.8, 4.36], [2.04, 5.16, 4.37], [0.67, 7.5, 4.37], [6.1, 2.8, 4.38], [4.74, 5.14, 4.38], [3.39, 7.5, 4.39], [8.83, 2.8, 4.36], [-2.06, 2.8, 4.36], [-2.03, 4.36, 6.61], [-3.39, 6.72, 6.6], [2.05, 2.02, 6.59], [0.69, 4.37, 6.59], [-0.66, 6.73, 6.6], [4.76, 2.01, 6.61], [3.41, 4.36, 6.62], [2.06, 6.72, 6.59], [7.48, 2.01, 6.59], [6.12, 4.37, 6.59], [4.77, 6.72, 6.61], [-6.11, 6.72, 6.59], [-0.67, 2.01, 6.61], [-0.65, 3.58, 8.78], [-2.02, 5.94, 8.82], [3.44, 1.24, 8.82], [2.09, 3.59, 8.82], [0.74, 5.94, 8.8], [-0.64, 8.27, 8.85], [4.79, 3.58, 8.83], [3.44, 5.91, 8.88], [2.07, 8.25, 8.84], [7.52, 3.56, 8.8], [6.17, 5.92, 8.85], [-4.73, 5.93, 8.76], [0.71, 1.22, 8.78], [0.74, 2.8, 10.92], [-0.64, 5.17, 10.88], [-1.99, 7.52, 11.03], [3.45, 2.82, 10.99], [2.06, 5.14, 11.04], [0.71, 7.49, 11.03], [6.19, 2.8, 10.94], [4.88, 5.14, 11.02], [3.5, 7.51, 10.97], [8.91, 2.76, 10.93], [-1.91, 2.71, 11.06], [-3.36, 5.2, 11.0], [2.08, 0.48, 10.91], [5.46, -2.84, 12.93]]}, "run_times": ["search for forms and paths on the learned potential PET-MAD, 21 runs (107 to 147 atoms): 2 to 2,741 s each on 8 vCPUs (AMD EPYC, Intel Xeon).", "search for forms and paths on the learned potential PET-MAD, 2 runs (145 to 147 atoms): 4,430 to 5,981 s each on 16 vCPUs (Intel Xeon).", "force constants on the learned potential PET-MAD, from which DFT's optimiser starts, 37 runs (145 to 147 atoms): 38 to 271 s each on 8 vCPUs (AMD EPYC, Intel Xeon).", "r²SCAN relaxations of forms, paths and saddles in the DFT code, 39 runs (145 to 147 atoms): 14 to 517 s each on one H100.", "r²SCAN single point, with a search for lower electronic states, in the DFT code, 14 runs (145 to 147 atoms): 53 to 86 s each on one H100.", "PBEsol stresses of the perfect crystal, for its lattice, in the DFT code (1 atoms): 5 s on 16 vCPUs (AMD EPYC).", "PBEsol single point, with a search for lower electronic states, in the DFT code, 11 runs (107 to 147 atoms): 25 to 39 s each on one H100.", "RPBE stresses of the perfect crystal, for its lattice, in the DFT code (1 atoms): 5 s on 16 vCPUs (AMD EPYC).", "RPBE single point, with a search for lower electronic states, in the DFT code, 11 runs (107 to 147 atoms): 25 to 43 s each on one H100.", "r²SCAN relaxations of forms, paths and saddles in the DFT code, 2 runs (145 atoms): 7,431 to 8,939 s each on 16 vCPUs (AMD EPYC, Intel Xeon 6975P-C).", "r²SCAN single point, with a search for lower electronic states, in the DFT code, 2 runs (108 to 146 atoms): 48 to 49 s each on one H200.", "PBEsol single point, with a search for lower electronic states, in the DFT code, 2 runs (108 to 146 atoms): 22 s each on one H200.", "RPBE single point, with a search for lower electronic states, in the DFT code, 2 runs (108 to 146 atoms): 22 to 29 s each on one H200.", "r²SCAN relaxations of forms, paths and saddles in the DFT code, 5 runs (107 to 108 atoms): 470 to 850 s each on 8 vCPUs (AMD EPYC 9755).", "r²SCAN single point, with a search for lower electronic states, in the DFT code, 5 runs (107 to 108 atoms): 399 to 514 s each on 16 vCPUs (AMD EPYC)."]}